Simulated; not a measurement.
{"capacitor": "A film of polar (Pca2₁) Hf₀.₅Zr₀.₅O₂ (001), 8 cation planes thick, at the polar bulk's lattice, between Ti-ended TiN(111) electrodes, polarised upwards, with one added H atom between cation planes 1 and 2", "model": "It's a periodic stack at 0 K, which starts as one domain with abrupt, coherent interfaces, though the search may move their outermost anions. One slab of the electrode joins the film's top to the next image's bottom, which shorts the capacitor. The cell's area is 79.2 Å², each plane has 6 of the film's cations, and the electrodes are strained onto it. The alloy is one ordered arrangement, with the same composition in every layer, so its gap can differ from a random alloy's. Unless a change is named, the film starts stoichiometric, with each face ending in half of a plane of O, one for each outermost cation. Polarisation is counted from the cubic fluorite's, with every O kept between its two planes of cations.", "method": "Plane-wave PAW DFT in VASP 6.6.1 at 520 eV, with 2 irreducible k-points, Gaussian smearing of 0.15 eV and no spin. For each face the learned potential PET-MAD proposed structures, from a basin-hopping search of the registry and the outermost atoms' places, at one orientation of the electrode. Where it found several low ones, they were ranked by three DFT steps each, in a film of 6 cation planes whose middle was held as in the bulk. The whole stack's atoms and its third cell vector were then relaxed in r²SCAN+rVV10, with PET-MAD proposing the steps. Every other method is a single point on that structure. In that relaxed stack PET-MAD tried 24 places for the atom. Its lowest was relaxed in r²SCAN+rVV10, as a neutral cell. The defect repeats every 79 Å² (1.3×10¹⁴ cm⁻²), with its nearest image 5.2 Å away. A defect can trade electrons with the electrodes, and a charged one is then a sheet of charge, which can cost more than a dilute one would. The H comes from H₂ at 0 K, with no zero-point energy or correction of the molecule's binding. Where atoms took each other's sites, the defect is given where it ended. The bands' shifts are those of the electrostatic potential at the cations. A barrier is the distance from the Fermi level to the film's band edge, extrapolated to its outermost cations along the straight line of the electrostatic potential at its middle's atoms, whose slope is the field. In a polar (001) fluorite that line is fitted with a tail from each face, which falls to 31% a plane, so its field is the one that the middle would have without the faces' distortions. r²SCAN+rVV10's edges are those of a crystal that repeats the film's middle, on a Γ-centred mesh and without spin–orbit coupling. A layer's offset is null where it lacks a fifth or more of the bulk's anions.", "known_errors": "These energies have no measured values to be checked against. Faces of nearly the same energy can have very different barriers, and the search can miss a lower one. Between HfO₂, Hf₀.₅Zr₀.₅O₂ and ZrO₂ on one electrode, beyond the usual shift between those films, 30% of the barriers differed by over 0.25 eV (14% of their mean), and the worst by 2.5 eV, which can reverse the change on switching. So such a difference may come from the face that was found, and not from the film or electrode.", "numerical_checks": "The relaxation took 11 DFT points, and left a largest force of 0.025 eV/Å. A single point with spin ended with moments of up to 0.26 µB, on Ti, and an energy 0.095 eV a cell lower.", "doubts": ["Some of these results are doubtful; see the notes after them."], "the_film's_bulk": {"lattice": "stress-free", "atoms_in_its_cell": 12, "that_cell's_r²SCAN+rVV10_edges_A": [5.245, 5.035, 5.057], "angles_deg": [90.0, 90.0, 90.0], "gaps_eV": {"r²SCAN+rVV10": 4.59, "PBEsol": 4.03, "LDA": 3.97, "RPBE": 4.14, "TASK": 5.33, "HSE06": 5.75}, "the_polar_phase's_r²SCAN+rVV10_polarisation_across_the_film_uC_per_cm2": 54.7, "its_PBEsol_optical_permittivity": 5.22}, "the_electrodes": {"crystal": "rock-salt TiN", "face": "Ti-ended TiN(111)", "r²SCAN+rVV10_bulk_a_b_c_A": [4.222, 4.222, 4.222], "principal_strains_to_fit_the_film_percent": [1.4, 1.2], "atomic_planes": 7, "atoms_in_its_first_plane": {"Ti": 10}}, "energy_to_make_it_eV": {"r²SCAN+rVV10": 0.16, "PBEsol": 0.11, "LDA": -0.01, "RPBE": 0.25, "the_methods_agree_in_sign": "too close to tell", "PBEsol_on_a_finer_k-mesh": 0.1, "r²SCAN+rVV10_with_spin": 0.17}, "without_the_defect": {"outcome": "It stays polar, with 90% of the bulk's polarisation across its middle, though at a face it became distorted.", "r²SCAN+rVV10_barriers_at_the_bottom_and_top_eV": {"for_electrons": [0.93, 0.39], "for_holes": [3.65, 4.19]}, "r²SCAN+rVV10_upward_field_MV_per_cm": -3.1}, "r²SCAN+rVV10_surroundings": {"the_moved_or_added_atom": {"height_above_the_bottom_cation_plane_A": 1.49, "its_nearest_atoms_A": "Zr 1.94; Zr 2.01; O 2.20; O 2.30; O 2.34; O 2.39; O 2.55; Hf 2.63", "Bader_charge_e": -0.55}, "electrons_that_the_electrode's_own_atoms_gain_at_the_bottom_and_top_by_Bader": [-0.27, -0.02], "cation_planes_from_the_bottom": {"height_A": [0.0, 2.53, 5.07, 7.6, 10.13, 12.67, 15.18, 17.49], "cations'_offset_above_their_layer's_anions_A": [null, 0.31, 0.26, 0.26, 0.26, 0.26, 0.17, null], "that_offset_in_the_bulk_A": [0.29, 0.29, 0.29, 0.29, 0.29, 0.29, 0.29, 0.29], "states_at_the_Fermi_level_per_eV_and_cation": [0.23, 0.0094, 0.0011, 0.00028, 0.0012, 0.016, 0.06, 0.33], "cations'_mean_Bader_charge_e": [2.24, 2.66, 2.67, 2.67, 2.67, 2.64, 2.54, 1.96], "that_offset_without_the_defect_A": [null, 0.25, 0.26, 0.26, 0.26, 0.26, 0.18, null], "the_defect's_shift_of_the_bands_against_the_Fermi_level_eV": [0.1, 0.0, 0.05, 0.04, 0.03, 0.01, 0.0, 0.0]}}, "r²SCAN+rVV10_structure": {"formula": "O96Hf24Zr24Ti40N30H1", "cell_A": [[5.245, 0.0, 0.0], [0.005, 15.105, 0.0], [0.772, -7.64, 29.963]], "only_these_atoms_are_printed": "those within 4.5 Å of the defect", "atoms_x_y_z_A": "Ti 3.47 6.01 -2.58; O 1.51 9.13 -1.36; O 3.59 5.90 -0.62; Hf 5.23 4.90 -0.10; Zr 2.52 7.48 -0.03; Zr 2.57 2.49 0.02; Hf 5.21 9.86 0.05; O 0.80 6.51 0.78; O 4.08 3.61 1.10; O 4.10 8.54 1.14; O 1.49 3.90 1.17; O 1.44 8.89 1.31; H 3.25 6.38 1.49; Hf 0.15 7.50 2.52; Zr 2.80 9.87 2.55; Zr 2.76 4.86 2.58; O 4.53 5.84 3.33; O 1.81 6.46 3.40; O 3.83 3.46 3.74; O 1.17 3.82 3.76; O 3.83 8.49 3.76; O 1.19 8.85 3.82; Hf 5.10 4.82 5.06; Zr 2.45 7.50 5.09; O 3.34 5.80 5.79"}, "notes_on_the_results": {"doubts": ["Atoms near the defect ended up to 1.4 Å from their sites, so the energy includes their moving, and it may be spread over several sites."]}, "run_times": ["r²SCAN+rVV10 relaxation of the film's bulk crystal in VASP (12 atoms): 974 s on 32 vCPUs (AMD EPYC).", "r²SCAN+rVV10, PBEsol, LDA, RPBE, TASK band edges of the film's bulk crystal in VASP (12 atoms): 110 s on 32 vCPUs (AMD EPYC).", "HSE06 band edges of the film's bulk crystal in VASP (12 atoms): 2,856 s on 32 vCPUs (AMD EPYC).", "r²SCAN+rVV10 Berry phases and PBEsol optical permittivity of the film's bulk crystal in VASP (12 atoms): 1,084 s on 32 vCPUs (AMD EPYC).", "r²SCAN+rVV10 relaxation of an electrode's bulk crystal in VASP (8 atoms): 752 s on 16 vCPUs (AMD EPYC).", "r²SCAN+rVV10 relaxation and single points of a molecule in VASP (2 atoms): 117 s on 16 vCPUs (AMD EPYC).", "search for an interface's structure with the learned potential PET-MAD, 2 runs (142 atoms): 795 to 835 s each on 32 vCPUs (AMD EPYC).", "first relaxation of a capacitor with the learned potential PET-MAD, 8 runs (178 to 214 atoms): 18 to 47 s each on 8 vCPUs (AMD EPYC, Intel Xeon).", "r²SCAN+rVV10 relaxation of a capacitor in VASP, with steps from PET-MAD, 11 runs (178 to 215 atoms): 3,230 to 9,263 s each on 32 vCPUs (AMD EPYC, Intel Xeon).", "search for a defect's site with the learned potential PET-MAD (214 atoms): 163 s on 32 vCPUs (Intel Xeon).", "r²SCAN+rVV10 single point of a capacitor in VASP, with Bader charges by critic2, 2 runs (214 to 215 atoms): 2,504 to 3,039 s each on 32 vCPUs (AMD EPYC).", "PBEsol, LDA, RPBE single points of a capacitor in VASP, 2 runs (214 to 215 atoms): 2,831 to 2,857 s each on 32 vCPUs (AMD EPYC, Intel Xeon).", "PBEsol single point of a capacitor in VASP, 2 runs (214 to 215 atoms): 3,112 to 3,536 s each on 32 vCPUs (AMD EPYC, Intel Xeon).", "r²SCAN+rVV10 single point of a capacitor with spin in VASP, 2 runs (214 to 215 atoms): 4,868 to 5,934 s each on 32 vCPUs (AMD EPYC).", "TASK single point of a capacitor in VASP (214 atoms): 1,863 s on 32 vCPUs (AMD EPYC).", "r²SCAN+rVV10 band edges and Berry phase of a crystal that repeats the film's middle in VASP (12 atoms): 80 s on 32 vCPUs (AMD EPYC)."]}